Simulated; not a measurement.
{"series": "Ordered monolayers: R = benzyl; bare rutile TiO₂(110); 5.23 molecules per nm²", "what_changes": "the head", "about": "These values are gathered from the members' own records, and the series may have further members that aren't given here. A pair of members is compared in the methods that have both. The methods disagree on it if two put it in opposite orders, each by more than any stated margin, and it's otherwise too close to tell if one is within that margin. Signs are counted likewise. A percentage is null where the mean size is within the margin. Agreement between methods doesn't show that they're right.", "quantities": [{"quantity": "the energy of the equation, per molecule, in eV", "methods_and_checks": ["Plane-wave PAW DFT in VASP 6.6.1, at 0 K with no vibrations. rev-vdW-DF2 relaxed the structures, and r²SCAN+rVV10, optB88-vdW and BEEF-vdW are single points on those. These calculations missed our marks against measured monolayers, as their changes of work function are off by 69 to 87%, mostly too negative, and their energies are unchecked. A second, harder search of 55 random layers found a packing over 0.1 eV lower for 3 of them, by up to 0.3 eV (16%). It moved their changes of work function, which depend strongly on the packing, by about 0.14 eV (12%) on average, and by up to 1.6 eV."], "members": [{"member": "R–COOH → RCOO* + H*", "note": "Not every molecule has a bond to the face, going by distances. Protons moved as it relaxed. In each cell the molecules have given 1 to the face, where by the equation they give 2. The values are of the relaxed structure.", "rev-vdW-DF2": -1.54, "r²SCAN+rVV10": -1.74, "optB88-vdW": -1.82, "BEEF-vdW": -0.9}, {"member": "R–PO(OH)₂ → RPO₃H* + H*", "note": "Not every molecule has a bond to the face, going by distances. Protons moved as it relaxed. In each cell the molecules have given 1 to the face, where by the equation they give 2. The values are of the relaxed structure.", "rev-vdW-DF2": -2.05, "r²SCAN+rVV10": -2.27, "optB88-vdW": -2.36, "BEEF-vdW": -1.21}, {"member": "R–SH → RS* + H*", "note": "Not every molecule has a bond to the face, going by distances. Protons moved as it relaxed. In each cell the molecules have given 1 to the face, where by the equation they give 2. The values are of the relaxed structure.", "rev-vdW-DF2": -0.95, "r²SCAN+rVV10": -1.06, "optB88-vdW": -1.18, "BEEF-vdW": -0.5}], "agreement": {"margin": 0.1, "all methods": {"on_each_member's_sign": {"agree": 3, "disagree": 0}, "on_each_pair's_order": {"agree": 3, "disagree": 0}}, "r²SCAN+rVV10 against rev-vdW-DF2": {"on_each_member's_sign": {"agree": 3, "disagree": 0}, "on_each_pair's_order": {"agree": 3, "disagree": 0}, "mean_difference": -0.177, "mean_absolute_difference_as_percent_of_the_mean_size": 11.7, "mean_absolute_difference_in_changes_between_members_as_percent_of_their_mean_size": 10.0}, "optB88-vdW against rev-vdW-DF2": {"on_each_member's_sign": {"agree": 3, "disagree": 0}, "on_each_pair's_order": {"agree": 3, "disagree": 0}, "mean_difference": -0.273, "mean_absolute_difference_as_percent_of_the_mean_size": 18.1, "mean_absolute_difference_in_changes_between_members_as_percent_of_their_mean_size": 7.3}, "BEEF-vdW against rev-vdW-DF2": {"on_each_member's_sign": {"agree": 3, "disagree": 0}, "on_each_pair's_order": {"agree": 3, "disagree": 0}, "mean_difference": 0.643, "mean_absolute_difference_as_percent_of_the_mean_size": 42.5, "mean_absolute_difference_in_changes_between_members_as_percent_of_their_mean_size": 35.5}}}, {"quantity": "the change of work function, in eV", "methods_and_checks": ["Plane-wave PAW DFT in VASP 6.6.1, at 0 K with no vibrations. rev-vdW-DF2 relaxed the structures, and r²SCAN+rVV10, optB88-vdW and BEEF-vdW are single points on those. These calculations missed our marks against measured monolayers, as their changes of work function are off by 69 to 87%, mostly too negative, and their energies are unchecked. A second, harder search of 55 random layers found a packing over 0.1 eV lower for 3 of them, by up to 0.3 eV (16%). It moved their changes of work function, which depend strongly on the packing, by about 0.14 eV (12%) on average, and by up to 1.6 eV."], "members": [{"member": "R–COOH → RCOO* + H*", "note": "Not every molecule has a bond to the face, going by distances. Protons moved as it relaxed. In each cell the molecules have given 1 to the face, where by the equation they give 2. The values are of the relaxed structure.", "rev-vdW-DF2": -1.86, "r²SCAN+rVV10": -1.9, "optB88-vdW": -1.86, "BEEF-vdW": -1.78}, {"member": "R–PO(OH)₂ → RPO₃H* + H*", "note": "Not every molecule has a bond to the face, going by distances. Protons moved as it relaxed. In each cell the molecules have given 1 to the face, where by the equation they give 2. The values are of the relaxed structure.", "rev-vdW-DF2": -1.51, "r²SCAN+rVV10": -1.5, "optB88-vdW": -1.52, "BEEF-vdW": -1.46}, {"member": "R–SH → RS* + H*", "note": "Not every molecule has a bond to the face, going by distances. Protons moved as it relaxed. In each cell the molecules have given 1 to the face, where by the equation they give 2. The values are of the relaxed structure.", "rev-vdW-DF2": -1.58, "r²SCAN+rVV10": -1.55, "optB88-vdW": -1.59, "BEEF-vdW": -1.51}], "agreement": {"margin": 0.3, "all methods": {"on_each_member's_sign": {"agree": 3, "disagree": 0}, "on_each_pair's_order": {"agree": 1, "disagree": 0, "too_close_to_tell": 2}}, "r²SCAN+rVV10 against rev-vdW-DF2": {"on_each_member's_sign": {"agree": 3, "disagree": 0}, "on_each_pair's_order": {"agree": 1, "disagree": 0, "too_close_to_tell": 2}, "mean_difference": 0.0, "mean_absolute_difference_as_percent_of_the_mean_size": 1.6, "mean_absolute_difference_in_changes_between_members_as_percent_of_their_mean_size": null}, "optB88-vdW against rev-vdW-DF2": {"on_each_member's_sign": {"agree": 3, "disagree": 0}, "on_each_pair's_order": {"agree": 1, "disagree": 0, "too_close_to_tell": 2}, "mean_difference": -0.00667, "mean_absolute_difference_as_percent_of_the_mean_size": 0.4, "mean_absolute_difference_in_changes_between_members_as_percent_of_their_mean_size": null}, "BEEF-vdW against rev-vdW-DF2": {"on_each_member's_sign": {"agree": 3, "disagree": 0}, "on_each_pair's_order": {"agree": 1, "disagree": 0, "too_close_to_tell": 2}, "mean_difference": 0.0667, "mean_absolute_difference_as_percent_of_the_mean_size": 4.0, "mean_absolute_difference_in_changes_between_members_as_percent_of_their_mean_size": null}}}]}